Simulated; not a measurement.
{"material": "C2/m TaSb₂(10-1) on Fm-3m ZrO₂(111)", "family": "metals on semiconductors and insulators", "design": {"substrate": "ZrO2 Fm-3m", "film": "TaSb2", "fit": 1}, "method": "One abrupt interface between two stoichiometric slabs in vacuum, at 0 K, with the film strained to the substrate. Indices are on the axes of each space group's standard setting. Each crystal was relaxed beforehand in r²SCAN+rVV10 in VASP. The learned potential PET-MAD ranked its faces and endings, and with D3 chose the arrangement, and but for magnetic metals and some other magnets set the film's thinning and inner displacements and each slab's far face, which DFT holds as they are. r²SCAN+rVV10 in our DFT code (PAW, 480 eV, dipole correction) relaxed up to 6 Å on each side of the interface, and the same atoms of each slab alone, for up to three pairs of endings. The values are those of the pair with the highest work of separation less the cost of its two cuts, which is the potential's less what the bare slabs gain in DFT. Band edges are those of the unstrained bulk crystals in HSE06, plus any spin–orbit shift from r²SCAN in VASP, lined up by the atoms' potentials in each slab's middle, and followed to the interface along any field there.", "check_against_measurements": {"summary": "The barriers were compared with published measurements on 249 pairs, whatever face was measured and with a pair's two barriers related by its measured gap, and were 0.45 eV off for electrons and 0.53 for holes (root mean square), with the largest misses on wide gaps. Their differences between two substrates under one metal beat predicting none, though for electrons only narrowly without the gaps of over 5 eV, but those between two metals on one substrate didn't: they were 0.44 eV off against 0.38, though 70% of those measured at 0.2 eV or more had the right sign. The works were compared with those of 62 pairs, mostly from liquid drops on ceramics or glass and then raised by 28% (the median by which the solid metals' calculated surface energies exceed their liquids' measured surface tensions), and were 0.76 J/m² too high on average, most of all on nitrides, SiC and diamond, and their differences were worse than predicting none (1.04 against 0.54 J/m²). The dipole is unchecked. Where two metals' barriers were calculated to differ by 0.65 eV or more, the measured difference was typically a third of that, so a ranking of metals is the calculation's, and may not hold in real contacts. The 25 electron barriers that were calculated at 0.6 eV or less, with 1.5 eV or more for holes, were 0.5 eV too low on average. About a fifth of the library was added after this comparison: most of its magnets, ordered alloys and semimetals, every crystal of over 24 atoms, and those with Pr, Nd or a noble gas. Eleven electron barriers with those metals, seven of them Cr's, were then 0.77 eV off, or 0.43 without Cr on BN, which was 2.2 eV too low. Three more were stopped unfinished.", "properties": {"electron barrier": {"bar": "missed, with an error in a change of substrate of 0.63 eV, against a bar of 0.40 and 1.31 for predicting no change", "least_change_taken_as_resolved": "0.65 eV"}, "hole barrier": {"bar": "missed, with an error in a change of substrate of 0.80 eV, against a bar of 0.40 and 1.71 for predicting no change", "least_change_taken_as_resolved": "0.8 eV"}}, "failed": {"a barrier's change between two metals on one substrate": "an error of 0.44 eV, against a bar of 0.40 and 0.38 for predicting no change", "work of separation": "an error in a change of 1.04 J/m², against a bar of 0.45 and 0.54 for predicting no change"}}, "known_limit": "Against measurements of liquid metals on crystals with a gap, this method's works of separation did worse than predicting no change. They are those of ideal, clean faces, and can be many times the measured ones, above all on diamond, SiC and nitrides. Our DFT code often warns that a k-mesh, which is shifted off Γ, lacks the crystal's symmetry. For 107 bulk crystals with that warning, the HSE06 gaps were within 0.1 eV of VASP's. Its effect on the slabs is untested.", "warnings": ["Nothing tests how far the two crystals would react in time, or whether this interface could be grown. Other faces, endings or oxygen contents can give very different values."], "caution": "Some of these results are doubtful; see the notes after them.", "substrate": {"formula": "ZrO2", "space_group": "Fm-3m", "lattice_lengths_A": [5.081, 5.081, 5.081], "face": "(111)", "cells_in_the_ending": 1, "outer_planes_before_relaxing": "O, Zr at 0.7 Å, O at 1.5 Å, O at 2.9 Å", "on_the_relaxed_bare_face": "each element's outermost atom lies at a depth of 0.0 Å for O and 0.8 Å for Zr", "hse06_gap_eV": 5.0, "r2scan_rvv10_gap_without_spin_orbit_coupling_eV": 3.89, "spin_orbit_coupling_included": true, "bare_ionisation_energy_eV": 7.88, "bare_electron_affinity_eV": 2.88}, "film": {"formula": "TaSb2", "space_group": "C2/m", "lattice_lengths_A": [10.245, 3.672, 8.328], "face": "(10-1)", "cells_in_the_ending": 1, "outer_planes_before_relaxing": "Sb, Sb at 0.7 Å, Ta at 1.3 Å, Ta at 1.9 Å", "on_the_relaxed_bare_face": "each element's outermost atom lies at a depth of 0.0 Å for Sb and 1.4 Å for Ta", "note": "The lattice lengths are the unstrained crystal's, and the bare levels the strained film's.", "bare_work_function_eV": 4.89}, "fit": "2 cells of TaSb₂(10-1) on 6 of ZrO₂(111), with [010] along [10-1], in 67.1 Å² and 162 atoms; the film is strained by −0.4% and −2.2% in the plane and +1.1% along its normal", "values": {"electron_barrier_eV": 1.38, "hole_barrier_eV": 3.62, "work_of_separation_J_per_m2": 0.31, "shortest_distance_across_A": 2.2, "interface_dipole_eV": 0.63}, "standard_errors": {}, "definitions": {"electron_barrier_eV": "The substrate's conduction edge less the Fermi level.", "hole_barrier_eV": "The Fermi level less the substrate's valence edge.", "work_of_separation_J_per_m2": "The energy to part the interface into two relaxed slabs, with the film still strained.", "shortest_distance_across_A": "The shortest distance between an atom of the substrate and one of the film.", "interface_dipole_eV": "How far joining raises the film's levels against the substrate's, from where a common vacuum level puts them."}, "search": ["the learned potential PET-MAD, with D3's dispersion, relaxed 32 placings, and has a work of separation of 0.57 J/m² for this one", "ZrO₂ ends, before relaxing and in one cell of its face, in O, Zr at 0.7 Å, O at 1.5 Å, O at 2.9 Å", "TaSb₂ ends, before relaxing and in one cell of its face, in Sb, Sb at 0.7 Å, Ta at 1.3 Å, Ta at 1.9 Å"], "other_endings": [], "bonding": "shortest distance across 2.20 Å (Sb–O, the film's atom first); contacts within 1.17 times their covalent radii and 0.7 Å of both atoms' shortest: Sb–O 1.5 per nm² at 2.20 Å, Sb–Zr 3.0 per nm² at 3.44–3.46 Å", "structure": {"cell_A": [[3.593, 0.0, 0.0], [0.0, 18.668, 0.0], [0.0, 0.0, 46.08]], "symbols": "O Zr O O Zr O O Zr O O Zr O O Zr O O Zr O O Zr O O Zr O O Zr O O Zr O O Zr O O Zr O O Zr O O Zr O O Zr O O Zr O O Zr O O Zr O O Zr O O Zr O O Zr O O Zr O O Zr O O Zr O O Zr O O Zr O O Zr O O Zr O O Zr O O Zr O O Zr O O Zr O O Zr O O Zr O O Zr O O Zr O O Zr O O Zr O O Zr O O Zr O O Zr O O Zr O Sb Sb Ta Ta Sb Sb Sb Sb Ta Ta Sb Sb Sb Sb Ta Ta Sb Sb Sb Sb Ta Ta Sb Sb Sb Sb Ta Ta Sb Sb Sb Sb Ta Ta Sb Sb", "substrate_atoms": 126, "positions_from_the_learned_potential_A": [[0.0, 2.07, 6.81], [3.59, 18.66, 7.61], [1.8, 1.04, 8.35], [0.0, 18.67, 9.75], [1.79, 1.03, 10.5], [0.0, 2.07, 11.23], [1.8, 1.04, 12.7], [0.0, 2.07, 13.43], [3.59, 0.0, 14.16], [0.0, 2.07, 15.63], [0.0, 0.0, 16.36], [1.8, 1.04, 17.1], [0.0, 0.0, 18.56], [1.8, 1.04, 19.3], [0.0, 2.07, 20.03], [1.8, 1.0, 21.48], [3.59, 2.06, 22.19], [0.0, 0.11, 23.06], [3.59, 2.26, 24.47], [3.59, 18.62, 25.18], [1.79, 1.01, 25.86], [1.8, 5.19, 6.81], [1.79, 3.1, 7.61], [0.0, 4.15, 8.35], [1.8, 3.11, 9.75], [3.59, 4.15, 10.5], [1.8, 5.18, 11.23], [3.59, 4.15, 12.7], [1.8, 5.19, 13.43], [1.8, 3.11, 14.16], [1.8, 5.19, 15.63], [1.8, 3.11, 16.36], [3.59, 4.15, 17.1], [1.8, 3.11, 18.56], [3.59, 4.15, 19.3], [1.8, 5.19, 20.03], [0.0, 4.2, 21.55], [1.8, 5.19, 22.22], [1.8, 3.03, 22.93], [1.8, 5.06, 24.41], [1.79, 3.06, 25.06], [0.01, 4.22, 26.21], [0.0, 8.3, 6.81], [3.59, 6.21, 7.61], [1.8, 7.26, 8.35], [0.0, 6.22, 9.75], [1.79, 7.26, 10.5], [0.0, 8.3, 11.23], [1.8, 7.26, 12.7], [0.0, 8.3, 13.43], [3.59, 6.22, 14.16], [0.0, 8.3, 15.63], [3.59, 6.22, 16.36], [1.8, 7.26, 17.1], [3.59, 6.22, 18.56], [1.8, 7.26, 19.3], [0.0, 8.3, 20.03], [1.8, 7.22, 21.5], [0.0, 8.31, 22.21], [0.0, 6.29, 23.05], [3.59, 8.38, 24.49], [3.59, 6.33, 25.12], [1.79, 7.16, 25.87], [1.8, 11.41, 6.81], [1.79, 9.33, 7.61], [0.0, 10.37, 8.35], [1.8, 9.33, 9.75], [3.59, 10.37, 10.5], [1.8, 11.41, 11.23], [3.59, 10.37, 12.7], [1.8, 11.41, 13.43], [1.8, 9.33, 14.16], [1.8, 11.41, 15.63], [1.8, 9.33, 16.36], [3.59, 10.37, 17.1], [1.8, 9.33, 18.56], [3.59, 10.37, 19.3], [1.8, 11.41, 20.03], [0.0, 10.4, 21.55], [1.8, 11.44, 22.2], [1.8, 9.26, 22.97], [1.8, 11.33, 24.33], [1.79, 9.42, 25.12], [0.0, 10.49, 25.96], [0.0, 14.52, 6.81], [3.59, 12.44, 7.61], [1.8, 13.48, 8.35], [0.0, 12.44, 9.75], [1.79, 13.48, 10.5], [0.0, 14.52, 11.23], [1.8, 13.48, 12.7], [0.0, 14.52, 13.43], [3.59, 12.45, 14.16], [0.0, 14.52, 15.63], [3.59, 12.45, 16.36], [1.8, 13.48, 17.1], [3.59, 12.45, 18.56], [1.8, 13.48, 19.3], [0.0, 14.52, 20.03], [1.8, 13.45, 21.49], [0.0, 14.52, 22.21], [0.0, 12.52, 23.01], [3.59, 14.67, 24.41], [3.59, 12.44, 25.15], [1.8, 13.44, 25.71], [1.8, 17.63, 6.81], [1.79, 15.55, 7.61], [0.0, 16.59, 8.35], [1.8, 15.55, 9.75], [3.59, 16.59, 10.5], [1.8, 17.63, 11.23], [3.59, 16.59, 12.7], [1.8, 17.63, 13.43], [1.8, 15.56, 14.16], [1.8, 17.63, 15.63], [1.8, 15.56, 16.36], [3.59, 16.59, 17.1], [1.8, 15.56, 18.56], [0.0, 16.59, 19.3], [1.8, 17.63, 20.03], [3.59, 16.66, 21.55], [1.79, 17.65, 22.21], [1.8, 15.52, 22.92], [1.8, 17.57, 24.36], [1.79, 15.56, 25.05], [0.0, 16.69, 25.98], [3.59, 2.3, 39.27], [0.0, 17.16, 38.78], [1.8, 0.46, 37.79], [1.8, 3.4, 37.24], [0.0, 14.98, 36.93], [0.0, 1.66, 35.9], [1.8, 17.68, 35.33], [1.8, 4.47, 34.61], [0.01, 15.87, 34.0], [0.01, 0.24, 33.34], [1.8, 2.34, 32.77], [1.8, 17.11, 32.04], [0.0, 14.49, 31.5], [0.01, 1.13, 30.45], [1.8, 3.35, 30.13], [1.8, 15.63, 29.58], [0.01, 17.57, 28.5], [0.01, 4.49, 28.26], [3.59, 11.63, 39.27], [0.0, 7.83, 38.78], [1.8, 9.79, 37.79], [1.8, 12.73, 37.24], [0.0, 5.65, 36.93], [0.0, 10.99, 35.9], [1.8, 8.34, 35.33], [1.8, 13.8, 34.61], [0.01, 6.54, 34.0], [0.01, 9.57, 33.33], [1.8, 11.68, 32.79], [1.8, 7.77, 32.03], [0.01, 5.14, 31.47], [0.01, 10.5, 30.46], [1.8, 12.74, 30.17], [1.8, 6.34, 29.53], [0.01, 8.34, 28.63], [0.0, 13.79, 28.19]], "relaxed_positions_A": [[0.0, 2.07, 6.81], [3.59, 18.66, 7.61], [1.8, 1.04, 8.35], [0.0, 18.67, 9.75], [1.79, 1.03, 10.5], [0.0, 2.07, 11.23], [1.8, 1.04, 12.7], [0.0, 2.07, 13.43], [3.59, 0.0, 14.16], [0.0, 2.07, 15.63], [0.0, 0.0, 16.36], [1.8, 1.04, 17.1], [0.0, 0.0, 18.56], [1.8, 1.04, 19.3], [0.0, 2.07, 20.03], [1.8, 0.99, 21.46], [3.59, 2.06, 22.24], [0.0, 0.12, 23.08], [3.59, 2.3, 24.47], [3.59, 18.59, 25.26], [1.8, 1.01, 25.83], [1.8, 5.19, 6.81], [1.79, 3.1, 7.61], [0.0, 4.15, 8.35], [1.8, 3.11, 9.75], [3.59, 4.15, 10.5], [1.8, 5.18, 11.23], [3.59, 4.15, 12.7], [1.8, 5.19, 13.43], [1.8, 3.11, 14.16], [1.8, 5.19, 15.63], [1.8, 3.11, 16.36], [3.59, 4.15, 17.1], [1.8, 3.11, 18.56], [3.59, 4.15, 19.3], [1.8, 5.19, 20.03], [0.0, 4.21, 21.55], [1.8, 5.19, 22.24], [1.8, 3.01, 22.91], [1.8, 5.05, 24.37], [1.8, 3.08, 25.1], [0.0, 4.29, 26.19], [0.0, 8.3, 6.81], [3.59, 6.21, 7.61], [1.8, 7.26, 8.35], [0.0, 6.22, 9.75], [1.79, 7.26, 10.5], [0.0, 8.3, 11.23], [1.8, 7.26, 12.7], [0.0, 8.3, 13.43], [3.59, 6.22, 14.16], [0.0, 8.3, 15.63], [3.59, 6.22, 16.36], [1.8, 7.26, 17.1], [3.59, 6.22, 18.56], [1.8, 7.26, 19.3], [0.0, 8.3, 20.03], [1.8, 7.21, 21.48], [-0.0, 8.31, 22.24], [0.0, 6.3, 23.06], [3.59, 8.41, 24.48], [3.59, 6.3, 25.14], [1.8, 7.16, 25.82], [1.8, 11.41, 6.81], [1.79, 9.33, 7.61], [0.0, 10.37, 8.35], [1.8, 9.33, 9.75], [3.59, 10.37, 10.5], [1.8, 11.41, 11.23], [3.59, 10.37, 12.7], [1.8, 11.41, 13.43], [1.8, 9.33, 14.16], [1.8, 11.41, 15.63], [1.8, 9.33, 16.36], [3.59, 10.37, 17.1], [1.8, 9.33, 18.56], [3.59, 10.37, 19.3], [1.8, 11.41, 20.03], [-0.0, 10.39, 21.53], [1.8, 11.43, 22.23], [1.8, 9.25, 22.95], [1.8, 11.31, 24.32], [1.8, 9.41, 25.14], [0.0, 10.51, 25.96], [0.0, 14.52, 6.81], [3.59, 12.44, 7.61], [1.8, 13.48, 8.35], [0.0, 12.44, 9.75], [1.79, 13.48, 10.5], [0.0, 14.52, 11.23], [1.8, 13.48, 12.7], [0.0, 14.52, 13.43], [3.59, 12.45, 14.16], [0.0, 14.52, 15.63], [3.59, 12.45, 16.36], [1.8, 13.48, 17.1], [3.59, 12.45, 18.56], [1.8, 13.48, 19.3], [0.0, 14.52, 20.03], [1.8, 13.45, 21.48], [0.0, 14.51, 22.24], [0.0, 12.49, 22.99], [3.59, 14.61, 24.37], [3.59, 12.44, 25.17], [1.8, 13.42, 25.7], [1.8, 17.63, 6.81], [1.79, 15.55, 7.61], [0.0, 16.59, 8.35], [1.8, 15.55, 9.75], [3.59, 16.59, 10.5], [1.8, 17.63, 11.23], [3.59, 16.59, 12.7], [1.8, 17.63, 13.43], [1.8, 15.56, 14.16], [1.8, 17.63, 15.63], [1.8, 15.56, 16.36], [3.59, 16.59, 17.1], [1.8, 15.56, 18.56], [0.0, 16.59, 19.3], [1.8, 17.63, 20.03], [3.59, 16.67, 21.54], [1.8, 17.66, 22.25], [1.8, 15.52, 22.91], [1.8, 17.57, 24.37], [1.8, 15.55, 25.04], [0.0, 16.61, 25.88], [3.59, 2.43, 39.38], [0.0, 17.29, 38.88], [1.8, 0.59, 37.89], [1.8, 3.53, 37.35], [0.0, 15.11, 37.04], [0.0, 1.79, 36.01], [1.8, 17.8, 35.43], [1.8, 4.6, 34.71], [0.0, 16.0, 34.1], [0.0, 0.35, 33.44], [1.8, 2.44, 32.87], [1.8, 17.2, 32.14], [0.0, 14.58, 31.57], [0.0, 1.19, 30.54], [1.8, 3.46, 30.24], [1.8, 15.71, 29.66], [0.0, 17.75, 28.59], [0.0, 4.55, 28.37], [3.59, 11.76, 39.38], [0.0, 7.96, 38.88], [1.8, 9.92, 37.89], [1.8, 12.86, 37.35], [0.0, 5.78, 37.04], [0.0, 11.12, 36.01], [1.8, 8.47, 35.43], [1.8, 13.93, 34.71], [0.0, 6.67, 34.1], [0.0, 9.69, 33.43], [1.8, 11.79, 32.88], [1.8, 7.86, 32.15], [0.0, 5.23, 31.56], [0.0, 10.54, 30.55], [1.8, 12.82, 30.23], [1.8, 6.38, 29.65], [0.0, 8.39, 28.65], [0.0, 13.9, 28.3]], "largest_force_eV_per_A": 0.071}, "notes_on_the_results": {"warnings": ["TaSb₂ has few states at its Fermi level, which its faces, strain or doping can therefore move, and it's calculated without spin–orbit coupling."]}, "run_times": ["structure search with the learned potential PET-MAD and D3 (162 atoms): 501 s on 16 vCPUs (AMD EPYC).", "r²SCAN+rVV10 potentials and edges of a bulk crystal in our DFT code (3 atoms): 3 s on 16 vCPUs (AMD EPYC).", "HSE06 band edges of a bulk crystal in our DFT code (3 atoms): 7 s on 16 vCPUs (Intel Xeon).", "r²SCAN+rVV10 relaxation of a slab in our DFT code, 3 runs (36 to 162 atoms): 63 to 1,199 s each on 16 vCPUs (AMD EPYC, Intel Xeon).", "r²SCAN+rVV10 single point of a slab in our DFT code, 2 runs (126 to 162 atoms): 173 to 433 s each on 60 vCPUs (Intel Xeon).", "r²SCAN+rVV10 single point of a slab in our DFT code (36 atoms): 104 s on 16 vCPUs (AMD EPYC)."]}